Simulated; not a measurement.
{"reaction": "Ti(CH3)2Cp2 + Al(CH3)3 → Ti(CH3)3Cp + Al(CH3)2Cp", "what": "Exchange of ligands in the gas: Cp on Ti changes places with CH3 on the Al of Al(CH3)3.", "abbreviations": {"Cp": "cyclopentadienyl, C5H5"}, "about": "One reaction of two uncharged molecules in the gas. The first is a precursor for atomic layer or chemical vapour deposition, a fragment of one or the product of its earlier exchanges, and the other a co-reactant, etchant, by-product or radical that it may meet. Such reactions run where doses overlap, and are only analogues of those on a surface. The reaction was listed by rule, so the same pair may react faster in another way, and its molecules may never have been made. Each is taken as a monomer, though some, such as BH3 and many of Al's, dimerise. Formulas show which atoms are joined, and no multiple bonds.", "method": {"program": "PySCF 2.15.1, in Gaussian basis sets with density fitting. Elements beyond Kr have scalar-relativistic core potentials, and lighter ones no relativity.", "search": "The learned potential OrbMol-v2 searched each molecule's shapes, conformers and spins. It sought the path from random guesses with the bonds half made, and by drawing the free molecules together, and followed each saddle down on both sides. Isomers of one complex are taken to interconvert freely.", "structures": "The lowest few forms of each molecule and the lowest path's saddles were relaxed in ωB97X-D3(BJ), in def2-TZVP with def2-SVP on C and H. So were that path's intermediates, and the reactants' complex and the deepest one where the potential binds them by over 34 kJ/mol, in one whole spin. That functional also gave the harmonic vibrations (by finite differences), the dipoles, the Mayer bond orders and the Hirshfeld charges, whose free atoms are spherical, spin-restricted Hartree–Fock ones.", "energies": "Single points on those structures in def2-TZVPD, with no counterpoise correction. ωB97M-V is the main method, and each molecule has the spin that is lowest in it. Open shells are unrestricted, and so is a singlet saddle, pair's complex or molecule with a partly filled d shell, where ωB97X-D3(BJ) finds that lower. Those states were tested for stability only in that functional, from which the others start. The d⁰ molecules of Cr, Ru and Os were tested too, unless a doubt says otherwise, but are taken as open shells only where all four functionals prefer that by 8 kJ/mol or more, since exact exchange favours it. Other singlet molecules are restricted and untested. r²SCAN has no exact exchange, and usually puts barriers too low. Spin–orbit coupling is left out, but for the levels of free O, OH and halogen atoms, which are from separate first-order PBE0 runs in our DFT code.", "thermal_terms": "Ideal gases at 1 bar, of rigid rotors with unscaled harmonic vibrations, each in one conformer. The entropy of modes under about 100 cm⁻¹ is damped by Grimme's formula. All the methods share these terms."}, "known_errors": ["Against measurements on small molecules, ωB97M-V missed three of our five marks. Its reaction enthalpies are off by 7 kJ/mol on average (8%) in 27 cases with no transition metal, which passed, and by 20 (24%) in 14 with one, which missed. Its 16 rates of abstraction are off threefold on average, which passed. Its 12 other rates are off twentyfold, and their changes between like cases by 106%, which missed. The worst are its only two of transition metals: Ti(NMe2)4 with NH3 is ten million times too slow, for no known reason, and Fe(CO)4 with H2, which changes spin, 20,000 times too fast. Its 20 activation energies are off by 7 kJ/mol (42%), which missed. In that order CCSD(T), which lacks that Ti case, is off by 6%, 16%, elevenfold, eightfold and 21%. Four more cases have no calculated rate. Nearly all the rates are of silanes and germanes, and none is of Mo, W, Ru, Rh or Ir, nor of an exchange between centres, a silylation, an addition to an oxo or a transfer of O.", "In 47 random cases with a rate, most of them small, a separate search from other random starts gave one over ten times higher in 1 (2%), by 300,000 times, and over ten times lower in 2.", "DFT refines only the potential's lowest saddle for a stage, unless that fails. "], "molecules": {"Ti(CH3)2Cp2": {"spin": "singlet", "reacting_bonds": ["Ti–C 2.36 Å, order 0.42; summed over that group's 5 donor atoms, 1.91"], "dipole_D": 1.65, "symmetry_number": 2}, "Al(CH3)3": {"spin": "singlet", "reacting_bonds": ["Al–C 1.96 Å, order 1.05"], "dipole_D": 0.01, "symmetry_number": 6}, "Ti(CH3)3Cp": {"spin": "singlet", "reacting_bonds": ["Ti–C 2.08 Å, order 1.12"], "dipole_D": 1.09, "symmetry_number": 1}, "Al(CH3)2Cp": {"spin": "singlet", "reacting_bonds": ["Al–C 2.26 Å, order 0.42; summed over that group's 5 donor atoms, 1.88"], "charges_e": ["Al +0.50"], "dipole_D": 0.93, "symmetry_number": 1}}, "reaction_enthalpy_at_298_K_kJ_mol": {"ωB97M-V": 93.1, "PW6B95-D3(BJ)": 99.1, "PBE0-D3(BJ)": 90.1, "r²SCAN-D4": 87.5, "range": "11.6 kJ/mol, 13% of their mean size", "signs": "agree"}, "of_which_zero_point_kJ_mol": -13.1, "reaction_entropy_at_298_K_J_mol_K": 52.5, "ωB97M-V_reaction_free_energy_at_1_bar_kJ_mol": {"100 °C": 73.6, "200 °C": 68.4, "300 °C": 63.1, "400 °C": 57.7}, "paths": [{"whole_spin": "singlet", "tries": 168, "path": "The lowest found, which DFT didn't confirm whole, so it has no rate. A lower one may exist.", "stages": [{"no_saddle_in_DFT": "The potential has one between the reactants' complex and the products' complex. Its run crashed, or ran out of time or memory."}], "lowest_complexes_found": [{"what": "the reactants' complex", "enthalpy_over_the_free_reactants_at_298_K_kJ_mol": {"ωB97M-V": -39.1, "PW6B95-D3(BJ)": -40.9, "PBE0-D3(BJ)": -42.9, "r²SCAN-D4": -40.8, "range": "3.8 kJ/mol, 9% of their mean size", "signs": "agree"}, "entropy_at_298_K_J_mol_K": -165.8, "parting": ["Ti–C 2.36 Å, order 0.44; summed over that group's 5 donor atoms, 2.01", "Al–C 1.98 Å, order 1.04"], "forming": ["Ti–C 5.04 Å, order 0.00", "Al–C 4.42 Å, order 0.00"], "other_bonds_between_the_two": ["C–Al 2.44 Å, order 0.35"], "charge_on_the_first_reactants_atoms_e": 0.25}]}], "run_times": ["search over shapes, conformers and spins, with the learned potential OrbMol-v2 (29 atoms): 190 s on 16 vCPUs (AMD EPYC).", "ωB97X-D3(BJ) relaxations and vibrations, and single points in four functionals, in PySCF, 3 runs (19 to 29 atoms): 802 to 4,002 s each on 8 vCPUs (AMD EPYC, Intel Xeon).", "search over shapes, conformers and spins, with the learned potential OrbMol-v2, 3 runs (13 to 23 atoms): 26 to 88 s each on 4 vCPUs (AMD EPYC).", "ωB97X-D3(BJ) relaxations and vibrations, and single points in four functionals, in PySCF (13 atoms): 320 s on 4 vCPUs (AMD EPYC).", "search for a reaction's path, with the learned potential OrbMol-v2, 2 runs (42 atoms): 4,125 to 4,866 s each on 16 vCPUs (AMD EPYC).", "a saddle search in PySCF, with no result as it passed its time limit: 60,004 s on 16 vCPUs (AMD EPYC).", "a saddle search in PySCF, with no result as it passed its time limit: 60,004 s on 32 vCPUs (AMD EPYC).", "ωB97X-D3(BJ) relaxation of a complex, its vibrations, and single points in four functionals, in PySCF (42 atoms): 7,853 s on 16 vCPUs (AMD EPYC)."]}